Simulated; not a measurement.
{"formula": "Y4Pd2Ga5", "space_group": "P2/m", "property": "orbital make-up of the electronic states", "method": {"name": "r²SCAN, with Löwdin's projections of the states", "program": "our DFT code", "known_error": "In our tests on 61 crystals, our DFT code and VASP agreed within 0.05 eV on a centre and 1 point on a share nine times in ten, but another choice of orbitals often changes a share by 10 to 60% of itself, and typically moves a centre by 0.1 eV, or by 0.3 for an early metal's d and 0.7 for a metal's p."}, "notes": ["Our DFT code projects the states on free atoms' orbitals, made orthogonal by Löwdin's method, and our own script averages over energy, so counts and shares are approximate.", "A shell's centre is the mean energy of the middle 80% of its filled states, over all its element's atoms, and its marks are the means around their 10% and 90% points. Its count includes its share of the bonds, so a formally empty shell has one too.", "Energies are from the Fermi level, and states are counted down to −12 eV, or −17 for Y 4d, Ga 4s and Ga 4p. A shell may have gaps between its marks, so its centre is a mean and needn't be a level. Weight in a distant band can pull a mark far out, and the centre too.", "Densities of states are of both spins, and are converged to about 5%, except beside narrow peaks and in dips. Those at the Fermi level are averaged over about 0.1 eV, so beside a steep edge they take in its tail.", "The rest of the states lies in shells that aren't named, such as most elements' outer s, or in no orbital, as between the atoms. Most metals' empty p shells aren't projected on, so their neighbours' counts and shares take in part of that weight.", "The d shell of Y is wide enough to take in part of the neighbours' states, so its weight in the filled states and at the Fermi level can be too high."], "structure": {"cell": {"a": 7.098, "b": 3.584, "c": 9.186, "beta": 94.41}, "sites": [["Y", "2m", 0.2452, 0, 0.5615], ["Y", "2m", 0.3216, 0, 0.1234], ["Pd", "2n", 0.4293, 0.5, 0.3564], ["Ga", "1b", 0, 0.5, 0], ["Ga", "2n", 0.0529, 0.5, 0.2991], ["Ga", "2n", 0.3067, 0.5, 0.8407]], "relaxed_in": "r²SCAN", "starting_structure": "a guess, made by putting other elements into a known structure and scaling its cell"}, "values": {"filled_shells": {"Y 4d": {"electrons_per_atom": 2.0, "centre_eV": -2.37, "lower_mark_eV": -5.9, "upper_mark_eV": -0.3}, "Pd 4d": {"electrons_per_atom": 9.3, "centre_eV": -3.61, "lower_mark_eV": -4.5, "upper_mark_eV": -2.4}, "Ga 4s": {"electrons_per_atom": 1.2, "centre_eV": -6.23, "lower_mark_eV": -8.5, "upper_mark_eV": -2.5}, "Ga 4p": {"electrons_per_atom": 2.2, "centre_eV": -2.42, "lower_mark_eV": -6.5, "upper_mark_eV": -0.4}}, "states_at_the_fermi_level_per_eV_per_atom": 0.53, "mean_states_per_eV_per_atom_in_ranges_from_the_fermi_level": {"−1.5 to 0 eV": 0.55, "−0.3 to 0 eV": 0.51, "0 to 0.3 eV": 0.56, "0 to 1.5 eV": 0.51}, "shares_at_the_fermi_level_percent": {"Y 4d": 47, "Ga 4p": 37, "Pd 4d": 4, "Ga 4s": 3, "the rest": 9}, "states_at_the_fermi_level_per_eV_per_atom_of_its_element": {"Y 4d": 0.68, "Pd 4d": 0.12, "Ga 4s": 0.034, "Ga 4p": 0.43}}, "ground_state": {"method": "r²SCAN", "program": "our DFT code", "energy_above_hull_meV_per_atom": 157, "magnetic_order": "none"}, "notes_on_the_results": {"notes": ["Within 1.5 eV of the Fermi level the density of states, per eV and atom and averaged over about 0.1 eV, is highest (0.59) at +0.25 eV. Within 1.5 eV of the Fermi level it is lowest (0.45) at +1.05 eV."]}, "run_times": {"this_property": ["Our DFT code, r²SCAN single point with density of states (11 atoms, 200 k-points, 1,260-point k-mesh for the density of states): 29 s on 16 vCPUs (AMD EPYC)."]}}